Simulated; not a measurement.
{"series": "Adsorption of CH2 on α-Al₂O₃(0001)", "what_changes": "how the surface is ended", "about": "These values are gathered from the members' own records, and the series may have further members that aren't given here. A pair of members is compared in the methods that have both. The methods disagree on it if two put it in opposite orders, each by more than any stated margin, and it's otherwise too close to tell if one is within that margin. Signs are counted likewise. A percentage is null where the mean size is within the margin. Agreement between methods doesn't show that they're right.", "quantities": [{"quantity": "adsorption energy, in eV", "methods_and_checks": ["Plane-wave PAW DFT, with one adsorbate in a periodic slab's cell. A learned potential proposed the poses, r²SCAN+rVV10 relaxed the best, and the other functionals took its lowest structure, which they relaxed again on metals and left as it was elsewhere, so another form may be lower in them. Each value is for the lowest structure found in which the adsorbate stays whole, counted from the clean slab and the free adsorbate, and is negative for binding. A member that reacted in every start, or in effect in its lowest structure, is missing. Reactions weren't searched for and no barrier was calculated, so a member with no remark on a lower product may be only metastable too. Members can also differ in their cell, as each one's coverage shows, and unlike surfaces in their slab's thickness and in how fully they're ended."], "members": [{"member": "bare α-Al₂O₃(0001)", "note": "0.7 per nm²; C bonded to the surface's Al at 1.92 Å; its class is unchecked against measurements", "r²SCAN+rVV10": -2.79, "rev-vdW-DF2": -3.05, "RPBE-D3": -2.88, "HSE06-D3": -2.95, "ωB97M-V": -3.05}, {"member": "fluorinated α-Al₂O₃(0001), with 15.3 bridging F per nm²", "note": "0.7 per nm²; C bonded to the surface's Al at 1.97 Å, with 1 Al–F bond of the slab opened; the search also met a lower product of a reaction, at -0.34 eV in r²SCAN+rVV10; its class is unchecked against measurements", "r²SCAN+rVV10": -0.13, "rev-vdW-DF2": -0.43, "RPBE-D3": -0.16, "HSE06-D3": -0.32, "ωB97M-V": -0.47}, {"member": "hydroxylated α-Al₂O₃(0001), with 15.3 bridging OH per nm²", "note": "0.7 per nm²; C bonded to the surface's O at 1.56 Å; the search also met a lower product of a reaction, at -3.82 eV in r²SCAN+rVV10; its class is unchecked against measurements", "r²SCAN+rVV10": -1.35, "rev-vdW-DF2": -1.7, "RPBE-D3": -1.51, "HSE06-D3": -1.52, "ωB97M-V": -1.56}], "agreement": {"margin": 0.05, "all methods": {"on_each_member's_sign": {"agree": 3, "disagree": 0}, "on_each_pair's_order": {"agree": 3, "disagree": 0}}, "rev-vdW-DF2 against r²SCAN+rVV10": {"on_each_member's_sign": {"agree": 3, "disagree": 0}, "on_each_pair's_order": {"agree": 3, "disagree": 0}, "mean_difference": -0.303, "mean_absolute_difference_as_percent_of_the_mean_size": 21.3, "mean_absolute_difference_in_changes_between_members_as_percent_of_their_mean_size": 3.4}, "RPBE-D3 against r²SCAN+rVV10": {"on_each_member's_sign": {"agree": 3, "disagree": 0}, "on_each_pair's_order": {"agree": 3, "disagree": 0}, "mean_difference": -0.0933, "mean_absolute_difference_as_percent_of_the_mean_size": 6.6, "mean_absolute_difference_in_changes_between_members_as_percent_of_their_mean_size": 4.9}, "HSE06-D3 against r²SCAN+rVV10": {"on_each_member's_sign": {"agree": 3, "disagree": 0}, "on_each_pair's_order": {"agree": 3, "disagree": 0}, "mean_difference": -0.173, "mean_absolute_difference_as_percent_of_the_mean_size": 12.2, "mean_absolute_difference_in_changes_between_members_as_percent_of_their_mean_size": 1.1}, "ωB97M-V against r²SCAN+rVV10": {"on_each_member's_sign": {"agree": 3, "disagree": 0}, "on_each_pair's_order": {"agree": 3, "disagree": 0}, "mean_difference": -0.27, "mean_absolute_difference_as_percent_of_the_mean_size": 19.0, "mean_absolute_difference_in_changes_between_members_as_percent_of_their_mean_size": 4.9}}}]}